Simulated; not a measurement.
{"material": "Cmcm Pd₃Te₂(010) on F-43m AlP(110)", "family": "metals on semiconductors and insulators", "design": {"substrate": "AlP", "film": "Pd3Te2", "fit": 1}, "method": "One abrupt interface between two stoichiometric slabs in vacuum, at 0 K, with the film strained to the substrate. Indices are on the axes of each space group's standard setting. Each crystal was relaxed beforehand in r²SCAN+rVV10 in VASP. The learned potential PET-MAD ranked its faces and endings, and with D3 chose the arrangement, and but for magnetic metals and some other magnets set the film's thinning and inner displacements and each slab's far face, which DFT holds as they are. r²SCAN+rVV10 in our DFT code (PAW, 480 eV, dipole correction) relaxed up to 6 Å on each side of the interface, and the same atoms of each slab alone, for up to three pairs of endings. The values are those of the pair with the highest work of separation less the cost of its two cuts, which is the potential's less what the bare slabs gain in DFT. Band edges are those of the unstrained bulk crystals in HSE06, plus any spin–orbit shift from r²SCAN in VASP, lined up by the atoms' potentials in each slab's middle, and followed to the interface along any field there.", "check_against_measurements": {"summary": "The barriers were compared with published measurements on 249 pairs, whatever face was measured and with a pair's two barriers related by its measured gap, and were 0.45 eV off for electrons and 0.53 for holes (root mean square), with the largest misses on wide gaps. Their differences between two substrates under one metal beat predicting none, though for electrons only narrowly without the gaps of over 5 eV, but those between two metals on one substrate didn't: they were 0.44 eV off against 0.38, though 70% of those measured at 0.2 eV or more had the right sign. The works were compared with those of 62 pairs, mostly from liquid drops on ceramics or glass and then raised by 28% (the median by which the solid metals' calculated surface energies exceed their liquids' measured surface tensions), and were 0.76 J/m² too high on average, most of all on nitrides, SiC and diamond, and their differences were worse than predicting none (1.04 against 0.54 J/m²). The dipole is unchecked. Where two metals' barriers were calculated to differ by 0.65 eV or more, the measured difference was typically a third of that, so a ranking of metals is the calculation's, and may not hold in real contacts. The 25 electron barriers that were calculated at 0.6 eV or less, with 1.5 eV or more for holes, were 0.5 eV too low on average. About a fifth of the library was added after this comparison: most of its magnets, ordered alloys and semimetals, every crystal of over 24 atoms, and those with Pr, Nd or a noble gas. Eleven electron barriers with those metals, seven of them Cr's, were then 0.77 eV off, or 0.43 without Cr on BN, which was 2.2 eV too low. Three more were stopped unfinished.", "properties": {"electron barrier": {"bar": "missed, with an error in a change of substrate of 0.63 eV, against a bar of 0.40 and 1.31 for predicting no change", "least_change_taken_as_resolved": "0.65 eV"}, "hole barrier": {"bar": "missed, with an error in a change of substrate of 0.80 eV, against a bar of 0.40 and 1.71 for predicting no change", "least_change_taken_as_resolved": "0.8 eV"}}, "failed": {"a barrier's change between two metals on one substrate": "an error of 0.44 eV, against a bar of 0.40 and 0.38 for predicting no change", "work of separation": "an error in a change of 1.04 J/m², against a bar of 0.45 and 0.54 for predicting no change"}}, "known_limit": "Against measurements of liquid metals on crystals with a gap, this method's works of separation did worse than predicting no change. They are those of ideal, clean faces, and can be many times the measured ones, above all on diamond, SiC and nitrides. Our DFT code often warns that a k-mesh, which is shifted off Γ, lacks the crystal's symmetry. For 107 bulk crystals with that warning, the HSE06 gaps were within 0.1 eV of VASP's. Its effect on the slabs is untested.", "warnings": ["Nothing tests how far the two crystals would react in time, or whether this interface could be grown. Other faces, endings or oxygen contents can give very different values."], "substrate": {"formula": "AlP", "space_group": "F-43m", "lattice_lengths_A": [5.464, 5.464, 5.464], "face": "(110)", "cells_in_the_ending": 1, "outer_planes_before_relaxing": "AlP, AlP at 1.9 Å", "on_the_relaxed_bare_face": "each element's outermost atom lies at a depth of 0.0 Å for P and 0.6 Å for Al", "hse06_gap_eV": 2.27, "r2scan_rvv10_gap_without_spin_orbit_coupling_eV": 1.86, "spin_orbit_coupling_included": false, "bare_ionisation_energy_eV": 6.28, "bare_electron_affinity_eV": 4.02}, "film": {"formula": "Pd3Te2", "space_group": "Cmcm", "lattice_lengths_A": [3.875, 12.691, 7.969], "face": "(010)", "cells_in_the_ending": 1, "outer_planes_before_relaxing": "Pd₂, Te₂ at 1.1 Å, Pd₂ at 2.2 Å", "on_the_relaxed_bare_face": "each element's outermost atom lies at a depth of 0.0 Å for Pd and 0.4 Å for Te", "note": "The lattice lengths are the unstrained crystal's, and the bare levels the strained film's.", "bare_work_function_eV": 4.73}, "fit": "2 cells of Pd₃Te₂(010) on 3 of AlP(110), with [100] along [1-10], in 63.3 Å² and 100 atoms; the film is strained by +2.8% and −0.3% in the plane and −1.5% along its normal", "values": {"electron_barrier_eV": 0.96, "hole_barrier_eV": 1.3, "work_of_separation_J_per_m2": 1.17, "shortest_distance_across_A": 2.38, "interface_dipole_eV": -0.25}, "standard_errors": {"work_of_separation_J_per_m2": 0.01, "electron_barrier_eV": 0.01, "hole_barrier_eV": 0.01, "interface_dipole_eV": 0.06}, "definitions": {"electron_barrier_eV": "The substrate's conduction edge less the Fermi level.", "hole_barrier_eV": "The Fermi level less the substrate's valence edge.", "work_of_separation_J_per_m2": "The energy to part the interface into two relaxed slabs, with the film still strained.", "shortest_distance_across_A": "The shortest distance between an atom of the substrate and one of the film.", "interface_dipole_eV": "How far joining raises the film's levels against the substrate's, from where a common vacuum level puts them.", "standard_errors": "Rough allowances for tied endings, a field in a slab, charge in r²SCAN's bands or a semimetal's gap on the k-mesh. They aren't statistical, and leave out the method's own error."}, "search": ["the learned potential PET-MAD, with D3's dispersion, relaxed 30 placings of 3 pairs of endings, and has a work of separation of 1.14 J/m² for this one", "AlP ends, before relaxing and in one cell of its face, in AlP, AlP at 1.9 Å", "Pd₃Te₂ ends, before relaxing and in one cell of its face, in Pd₂, Te₂ at 1.1 Å, Pd₂ at 2.2 Å"], "other_endings": ["in the same DFT with Pd₃Te₂ ending in Pd, Te₂ at 0.4 Å, Pd at 0.8 Å, Pd₂ at 2.5 Å, which ranks 0.01 J/m² behind: electron barrier 0.95 eV, hole barrier 1.31 eV, dipole −0.12 eV and work of separation 1.16 J/m², with a bare work function of 4.85 eV for Pd₃Te₂ and Pd–P nearest across (its joined cell's furthest atom, of Al, moved 0.35 Å)", "in the same DFT with Pd₃Te₂ ending in Te, Pd₂ at 1.2 Å, Pd at 2.9 Å (the cut goes through a plane of Te₂, and leaves it partly filled, with Te), which ranks 0.45 J/m² behind: electron barrier 0.88 eV, hole barrier 1.39 eV, dipole +0.08 eV and work of separation 0.76 J/m², with a bare work function of 4.98 eV for Pd₃Te₂ and Pd–P nearest across (its joined cell's furthest atom, of Pd, moved 2.41 Å; less sure, for a rearranged joined cell)", "another pair of endings ties with the first, in this ranking or in the potential's alone, so its values could have come first"], "bonding": "shortest distance across 2.38 Å (Pd–P, the film's atom first); contacts within 1.17 times their covalent radii and 0.7 Å of both atoms' shortest: Pd–P 6.3 per nm² at 2.38–2.47 Å, Pd–Al 4.7 per nm² at 2.48–2.68 Å, Te–Al 1.6 per nm² at 2.86 Å", "structure": {"cell_A": [[3.863, 0.0, 0.0], [0.0, 16.391, 0.0], [0.0, 0.0, 43.2]], "symbols": "Al P Al P Al P Al P Al P Al P Al P Al P Al P Al P Al P Al P Al P Al P Al P Al P Al P Al P Al P Al P Al P Al P Al P Al P Al P Al P Al P Al P Al P Al P Pd Te Te Pd Pd Pd Te Te Pd Pd Pd Te Te Pd Pd Pd Te Te Pd Pd Pd Te Te Pd Pd Pd Te Te Pd Pd Pd Te Te Pd Pd Pd Te Te Pd Pd", "substrate_atoms": 60, "positions_from_the_learned_potential_A": [[1.93, 2.33, 7.16], [3.86, 1.22, 6.55], [3.86, 0.0, 8.57], [1.93, 4.1, 8.67], [1.93, 2.72, 10.61], [0.0, 1.34, 10.57], [0.0, 0.0, 12.51], [1.93, 4.1, 12.51], [1.93, 2.73, 14.45], [0.0, 1.37, 14.45], [0.0, 0.0, 16.38], [1.93, 4.1, 16.38], [1.93, 2.73, 18.31], [0.0, 1.37, 18.31], [3.86, 16.36, 20.2], [1.91, 4.13, 20.21], [1.86, 2.76, 22.11], [3.79, 1.44, 22.04], [3.7, 16.3, 23.74], [1.79, 3.9, 24.13], [1.93, 7.79, 7.16], [3.86, 6.69, 6.55], [3.86, 5.47, 8.57], [1.93, 9.56, 8.67], [1.93, 8.18, 10.61], [0.0, 6.81, 10.57], [0.0, 5.46, 12.51], [1.93, 9.56, 12.51], [1.93, 8.2, 14.45], [0.0, 6.83, 14.45], [0.0, 5.46, 16.38], [1.93, 9.56, 16.38], [1.93, 8.2, 18.31], [0.0, 6.83, 18.31], [3.85, 5.48, 20.24], [1.94, 9.55, 20.26], [1.93, 8.14, 22.16], [3.86, 6.78, 22.25], [3.7, 5.25, 24.09], [2.21, 9.38, 24.14], [1.93, 13.25, 7.16], [3.86, 12.15, 6.55], [3.86, 10.93, 8.57], [1.93, 15.03, 8.67], [1.93, 13.64, 10.61], [0.0, 12.27, 10.57], [0.0, 10.93, 12.51], [1.93, 15.02, 12.51], [1.93, 13.66, 14.45], [0.0, 12.29, 14.45], [0.0, 10.93, 16.38], [1.93, 15.02, 16.38], [1.93, 13.66, 18.31], [0.0, 12.29, 18.31], [0.01, 10.92, 20.24], [1.94, 15.0, 20.26], [2.0, 13.66, 22.23], [0.08, 12.29, 22.18], [0.22, 10.83, 24.02], [1.76, 15.05, 24.11], [3.03, 5.3, 36.65], [1.09, 3.29, 36.48], [1.1, 7.31, 36.48], [3.03, 1.2, 35.98], [3.02, 6.87, 34.41], [3.02, 3.73, 34.42], [3.02, 1.2, 33.38], [1.09, 5.3, 33.24], [1.09, 16.08, 32.25], [1.08, 2.72, 32.25], [1.1, 5.26, 30.62], [3.02, 3.25, 30.16], [3.08, 7.32, 30.2], [1.04, 1.21, 29.77], [1.22, 6.76, 28.23], [1.17, 3.81, 28.14], [0.93, 1.23, 27.11], [3.21, 5.41, 26.85], [2.9, 16.03, 26.07], [2.86, 2.6, 25.9], [3.03, 13.5, 36.65], [1.09, 11.49, 36.48], [1.1, 15.51, 36.48], [3.03, 9.4, 35.98], [3.02, 15.07, 34.41], [3.02, 11.93, 34.42], [3.02, 9.4, 33.38], [1.09, 13.49, 33.24], [1.09, 7.88, 32.25], [1.08, 10.91, 32.25], [1.06, 13.51, 30.61], [2.97, 11.45, 30.17], [2.99, 15.54, 30.16], [1.06, 9.4, 29.79], [1.05, 15.0, 28.15], [0.99, 12.04, 28.21], [0.6, 9.31, 27.19], [2.94, 13.41, 26.88], [2.42, 7.88, 25.93], [2.04, 11.17, 25.72]], "relaxed_positions_A": [[1.93, 2.33, 7.16], [3.86, 1.22, 6.55], [3.86, 0.0, 8.57], [1.93, 4.1, 8.67], [1.93, 2.72, 10.61], [0.0, 1.34, 10.57], [0.0, 0.0, 12.51], [1.93, 4.1, 12.51], [1.93, 2.73, 14.45], [0.0, 1.37, 14.45], [0.0, 0.0, 16.38], [1.93, 4.1, 16.38], [1.93, 2.73, 18.31], [0.0, 1.37, 18.31], [3.87, 16.36, 20.22], [1.93, 4.13, 20.22], [1.86, 2.76, 22.13], [3.8, 1.43, 22.07], [3.76, 16.34, 23.84], [1.81, 3.94, 24.15], [1.93, 7.79, 7.16], [3.86, 6.69, 6.55], [3.86, 5.47, 8.57], [1.93, 9.56, 8.67], [1.93, 8.18, 10.61], [0.0, 6.81, 10.57], [0.0, 5.46, 12.51], [1.93, 9.56, 12.51], [1.93, 8.2, 14.45], [0.0, 6.83, 14.45], [0.0, 5.46, 16.38], [1.93, 9.56, 16.38], [1.93, 8.2, 18.31], [0.0, 6.83, 18.31], [3.86, 5.48, 20.25], [1.95, 9.55, 20.26], [1.96, 8.15, 22.17], [3.88, 6.79, 22.24], [3.72, 5.29, 24.09], [2.29, 9.37, 24.16], [1.93, 13.25, 7.16], [3.86, 12.15, 6.55], [3.86, 10.93, 8.57], [1.93, 15.03, 8.67], [1.93, 13.64, 10.61], [0.0, 12.27, 10.57], [0.0, 10.93, 12.51], [1.93, 15.02, 12.51], [1.93, 13.66, 14.45], [0.0, 12.29, 14.45], [0.0, 10.93, 16.38], [1.93, 15.02, 16.38], [1.93, 13.66, 18.31], [0.0, 12.29, 18.31], [0.02, 10.93, 20.25], [1.94, 14.99, 20.26], [2.04, 13.66, 22.25], [0.11, 12.29, 22.2], [0.28, 10.81, 24.03], [1.82, 15.07, 24.11], [2.97, 5.29, 36.65], [1.04, 3.28, 36.49], [1.04, 7.3, 36.48], [2.98, 1.19, 35.99], [2.97, 6.86, 34.42], [2.97, 3.72, 34.42], [2.97, 1.19, 33.39], [1.03, 5.29, 33.24], [1.04, 16.06, 32.25], [1.03, 2.71, 32.25], [1.06, 5.27, 30.61], [2.93, 3.25, 30.18], [3.03, 7.31, 30.23], [0.97, 1.19, 29.82], [1.1, 6.76, 28.19], [1.02, 3.82, 28.14], [0.85, 1.24, 27.17], [3.09, 5.38, 26.88], [2.83, 16.06, 26.13], [2.79, 2.68, 25.99], [2.97, 13.48, 36.65], [1.04, 11.47, 36.49], [1.04, 15.49, 36.48], [2.98, 9.38, 35.99], [2.97, 15.06, 34.42], [2.97, 11.91, 34.42], [2.97, 9.39, 33.39], [1.03, 13.48, 33.24], [1.04, 7.87, 32.25], [1.03, 10.9, 32.25], [1.04, 13.51, 30.6], [3.0, 11.46, 30.17], [2.92, 15.53, 30.16], [1.06, 9.39, 29.84], [0.97, 14.98, 28.12], [0.95, 12.04, 28.15], [0.76, 9.31, 27.25], [2.91, 13.42, 26.85], [2.62, 7.89, 25.99], [2.11, 11.14, 25.74]], "largest_force_eV_per_A": 0.048}, "run_times": ["structure search with the learned potential PET-MAD and D3 (100 atoms): 192 s on 16 vCPUs (AMD EPYC).", "r²SCAN+rVV10 potentials and edges of a bulk crystal in our DFT code (2 atoms): 12 s on 16 vCPUs (AMD EPYC).", "HSE06 band edges of a bulk crystal in our DFT code (2 atoms): 4 s on 16 vCPUs (AMD EPYC).", "r²SCAN+rVV10 relaxation of a slab in our DFT code, 7 runs (40 to 100 atoms): 66 to 1,398 s each on 16 vCPUs (Intel Xeon).", "r²SCAN+rVV10 single point of a slab in our DFT code, 7 runs (40 to 100 atoms): 38 to 346 s each on 16 vCPUs (Intel Xeon)."]}